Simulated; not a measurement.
{"material": "Immm LiC(101) on Pnma La₂TiO₅(100)", "family": "junctions of semiconductors and insulators", "design": {"substrate": "La2TiO5", "film": "LiC", "fit": 1}, "method": "One abrupt interface between two stoichiometric slabs in vacuum, at 0 K, with the film strained to the substrate. Indices are on the axes of each space group's standard setting. Each crystal was relaxed beforehand in r²SCAN+rVV10 in VASP. The learned potential PET-MAD ranked its faces and endings, and with D3 chose the arrangement, and but for magnetic metals and some other magnets set the film's thinning and inner displacements and each slab's far face, which DFT holds as they are. r²SCAN+rVV10 in our DFT code (PAW, 480 eV, dipole correction) relaxed up to 6 Å on each side of the interface, and the same atoms of each slab alone, for up to three pairs of endings. The values are those of the pair with the highest work of separation less the cost of its two cuts, which is the potential's less what the bare slabs gain in DFT. Band edges are those of the unstrained bulk crystals in HSE06, plus any spin–orbit shift from r²SCAN in VASP, lined up by the atoms' potentials in each slab's middle, and followed to the interface along any field there.", "check_against_measurements": {"summary": "The valence offsets were compared with published measurements on 103 pairs, whatever face was measured, and the conduction offsets on 40, many of them derived from measured gaps. They were 0.91 and 0.93 eV off (root mean square). Half of the valence offsets were within 0.38 eV, but 19 missed by over 1 eV, and the worst by 3.9 eV. Sorted afterwards, those with a face that is said to be made neutral by a partly filled plane, or with a warning of a field, did no better than predicting no change, and those with a gap of over 6 eV were about 1.2 eV off. The work and the dipole are unchecked. About a fifth of the library was added after this comparison: most of its magnets, ordered alloys and semimetals, every crystal of over 24 atoms, and those with Pr, Nd or a noble gas.", "properties": {"valence offset": {"bar": "missed, with a mean error in a change of 0.92 eV, against a bar of 0.35 and 1.76 for predicting no change", "least_change_taken_as_resolved": "0.95 eV"}, "conduction offset": {"bar": "missed, with a mean error in a change of 0.70 eV, against a bar of 0.35 and 1.42 for predicting no change", "least_change_taken_as_resolved": "0.95 eV"}}}, "known_limit": "Our DFT code often warns that a k-mesh, which is shifted off Γ, lacks the crystal's symmetry. For 107 bulk crystals with that warning, the HSE06 gaps were within 0.1 eV of VASP's. Its effect on the slabs is untested.", "warnings": ["Only those faces of La₂TiO₅ that have small cells were tried, so it may have one of lower energy.", "Nothing tests how far the two crystals would react in time, or whether this interface could be grown. Other faces, endings or oxygen contents can give very different values."], "caution": "Some of these results are doubtful; see the notes after them.", "substrate": {"formula": "La2TiO5", "space_group": "Pnma", "lattice_lengths_A": [10.996, 3.919, 11.378], "face": "(100)", "cells_in_the_ending": 1, "outer_planes_before_relaxing": "O, O at 0.5 Å, La at 1.1 Å, La at 1.6 Å (the cut goes through a plane of O₂, and leaves it partly filled, with O)", "on_the_relaxed_bare_face": "each element's outermost atom lies at a depth of 0.0 Å for O, 0.7 Å for La and 1.4 Å for Ti", "hse06_gap_eV": 5.09, "r2scan_rvv10_gap_without_spin_orbit_coupling_eV": 3.82, "spin_orbit_coupling_included": true, "bare_ionisation_energy_eV": 6.49, "bare_electron_affinity_eV": 1.39}, "film": {"formula": "LiC", "space_group": "Immm", "lattice_lengths_A": [3.582, 4.812, 5.329], "face": "(101)", "cells_in_the_ending": 1, "outer_planes_before_relaxing": "Li, C₂ at 0.7 Å, Li at 1.4 Å, Li at 3.0 Å", "on_the_relaxed_bare_face": "each element's outermost atom lies at a depth of 0.0 Å for Li and 0.5 Å for C", "note": "The lattice lengths are the unstrained crystal's, and the bare levels the strained film's.", "hse06_gap_eV": 4.64, "r2scan_rvv10_gap_without_spin_orbit_coupling_eV": 3.68, "spin_orbit_coupling_included": false, "bare_ionisation_energy_eV": 6.18, "bare_electron_affinity_eV": 1.54}, "fit": "3 cells of LiC(101) on 1 of La₂TiO₅(100), with [11-1] along [010], in 44.6 Å² and 148 atoms; the film is strained by +0.8% and −4.6% in the plane and +0.9% along its normal", "values": {"valence_offset_eV": -0.31, "conduction_offset_eV": -0.77, "work_of_separation_J_per_m2": 1.03, "shortest_distance_across_A": 1.81, "interface_dipole_eV": -0.62, "alignment": "staggered (type II), with the lower conduction edge in LiC and the higher valence edge in La₂TiO₅"}, "standard_errors": {}, "definitions": {"valence_offset_eV": "The film's valence edge less the substrate's.", "conduction_offset_eV": "The film's conduction edge less the substrate's.", "work_of_separation_J_per_m2": "The energy to part the interface into two relaxed slabs, with the film still strained.", "shortest_distance_across_A": "The shortest distance between an atom of the substrate and one of the film.", "interface_dipole_eV": "How far joining raises the film's levels against the substrate's, from where a common vacuum level puts them."}, "search": ["the learned potential PET-MAD, with D3's dispersion, relaxed 32 placings, and has a work of separation of 1.09 J/m² for this one", "La₂TiO₅ ends, before relaxing and in one cell of its face, in O, O at 0.5 Å, La at 1.1 Å, La at 1.6 Å (the cut goes through a plane of O₂, and leaves it partly filled, with O)", "LiC ends, before relaxing and in one cell of its face, in Li, C₂ at 0.7 Å, Li at 1.4 Å, Li at 3.0 Å"], "other_endings": [], "bonding": "shortest distance across 1.81 Å (Li–O, the film's atom first); contacts within 1.17 times their covalent radii and 0.7 Å of both atoms' shortest: Li–O 4.5 per nm² at 1.81–1.82 Å, C–La 6.7 per nm² at 2.89–3.18 Å, Li–La 4.5 per nm² at 3.49–3.83 Å", "structure": {"cell_A": [[3.919, 0.0, 0.0], [0.0, 11.378, 0.0], [0.0, 0.0, 56.0]], "symbols": "O O La La Ti O O O O O O Ti La La O O O O La La Ti O O O O O O Ti La La O O O O La La Ti O O O O O O Ti La La O O O O La La Ti O O O O O O Ti La La O O Li C C Li Li C C Li Li C C Li Li C C Li Li C C Li Li C C Li Li C C Li Li C C Li Li C C Li Li C C Li Li C C Li Li C C Li Li C C Li Li C C Li Li C C Li Li C C Li Li C C Li Li C C Li Li C C Li Li C C Li Li C C Li", "substrate_atoms": 64, "positions_from_the_learned_potential_A": [[2.15, 6.86, 7.15], [1.03, 2.66, 7.14], [1.01, 8.63, 7.85], [1.02, 4.95, 8.0], [1.01, 1.66, 8.56], [2.92, 8.74, 9.15], [1.0, 11.03, 8.76], [2.96, 1.52, 9.15], [0.92, 7.02, 9.61], [2.93, 5.19, 9.39], [1.0, 3.17, 9.71], [2.89, 6.99, 9.98], [2.95, 10.84, 10.39], [2.95, 3.27, 11.0], [2.91, 7.2, 11.73], [0.99, 10.2, 11.86], [2.94, 1.16, 12.11], [0.98, 3.76, 12.43], [0.98, 8.13, 13.07], [0.98, 0.7, 13.51], [0.98, 4.23, 14.15], [2.94, 8.29, 14.43], [0.98, 6.08, 14.51], [2.94, 4.27, 14.63], [0.98, 9.96, 14.9], [2.94, 0.39, 15.02], [0.98, 2.6, 15.11], [2.94, 9.92, 15.39], [2.94, 6.38, 16.02], [2.94, 2.44, 16.46], [2.94, 9.44, 17.11], [0.98, 6.85, 17.43], [2.94, 4.53, 17.61], [0.98, 1.93, 17.93], [0.98, 8.94, 18.57], [0.98, 4.99, 19.01], [0.98, 1.46, 19.64], [2.94, 8.77, 19.93], [0.98, 10.99, 20.01], [2.94, 1.42, 20.13], [0.98, 7.11, 20.4], [2.94, 5.3, 20.52], [0.98, 3.09, 20.61], [2.94, 7.14, 20.89], [2.94, 10.68, 21.52], [2.94, 3.25, 21.96], [2.94, 7.62, 22.61], [0.98, 10.2, 22.86], [2.94, 1.15, 23.17], [0.95, 3.99, 23.42], [0.99, 8.1, 24.0], [0.99, 0.57, 24.59], [0.96, 4.33, 25.18], [2.95, 8.21, 25.3], [0.98, 6.2, 25.53], [2.89, 4.32, 25.52], [0.99, 9.87, 25.83], [2.95, 0.34, 26.26], [0.98, 2.52, 25.94], [2.99, 9.74, 26.39], [2.96, 6.39, 26.97], [2.99, 2.65, 27.25], [3.02, 8.81, 27.85], [0.71, 4.56, 27.59], [1.84, 6.33, 48.86], [3.18, 4.58, 48.29], [3.87, 5.61, 48.29], [1.32, 3.84, 47.56], [3.39, 5.2, 46.02], [3.47, 7.21, 45.3], [1.54, 4.45, 45.27], [1.63, 6.46, 44.56], [1.08, 4.03, 43.03], [1.09, 6.08, 42.3], [1.91, 7.01, 42.3], [3.22, 5.26, 41.57], [1.4, 6.64, 40.03], [2.71, 4.9, 39.3], [3.54, 5.83, 39.3], [0.93, 4.08, 38.57], [3.03, 5.46, 37.03], [3.03, 7.51, 36.3], [1.24, 4.65, 36.3], [1.25, 6.69, 35.57], [0.72, 4.24, 34.03], [0.76, 6.23, 33.24], [1.47, 7.25, 33.34], [2.82, 5.46, 32.58], [0.89, 6.87, 30.99], [2.66, 5.17, 30.4], [2.88, 6.25, 29.82], [0.75, 4.56, 29.42], [0.53, 10.12, 48.86], [1.87, 8.37, 48.29], [2.56, 9.4, 48.29], [0.01, 7.63, 47.56], [2.09, 8.99, 46.02], [2.17, 11.0, 45.3], [0.24, 8.24, 45.27], [0.32, 10.25, 44.56], [3.7, 7.82, 43.03], [3.7, 9.87, 42.3], [0.6, 10.8, 42.3], [1.92, 9.05, 41.57], [0.1, 10.43, 40.03], [1.41, 8.69, 39.3], [2.23, 9.62, 39.3], [3.54, 7.87, 38.57], [1.72, 9.25, 37.03], [1.73, 11.3, 36.3], [3.86, 8.44, 36.3], [3.86, 10.48, 35.57], [3.31, 8.03, 34.06], [3.4, 10.07, 33.44], [0.08, 11.14, 33.28], [1.52, 9.3, 32.7], [3.6, 10.69, 31.12], [1.0, 8.92, 30.58], [1.69, 9.96, 30.57], [3.03, 8.44, 29.63], [3.15, 2.54, 48.86], [0.56, 0.79, 48.29], [1.25, 1.82, 48.29], [2.62, 0.04, 47.56], [0.78, 1.4, 46.02], [0.86, 3.41, 45.3], [2.85, 0.66, 45.27], [2.93, 2.67, 44.56], [2.39, 0.23, 43.03], [2.39, 2.28, 42.3], [3.22, 3.21, 42.3], [0.61, 1.47, 41.57], [2.71, 2.85, 40.03], [0.1, 1.1, 39.3], [0.92, 2.03, 39.3], [2.24, 0.28, 38.57], [0.42, 1.66, 37.03], [0.42, 3.72, 36.3], [2.55, 0.85, 36.3], [2.56, 2.9, 35.57], [1.98, 0.48, 34.03], [2.07, 2.46, 33.18], [2.81, 3.45, 33.32], [0.24, 1.72, 32.5], [2.39, 3.13, 30.98], [3.69, 1.39, 29.92], [0.58, 2.35, 29.99], [1.8, 0.4, 29.66]], "relaxed_positions_A": [[2.15, 6.86, 7.15], [1.03, 2.66, 7.14], [1.01, 8.63, 7.85], [1.02, 4.95, 8.0], [1.01, 1.66, 8.56], [2.92, 8.74, 9.15], [1.0, 11.03, 8.76], [2.96, 1.52, 9.15], [0.92, 7.02, 9.61], [2.93, 5.19, 9.39], [1.0, 3.17, 9.71], [2.89, 6.99, 9.98], [2.95, 10.84, 10.39], [2.95, 3.27, 11.0], [2.91, 7.2, 11.73], [0.99, 10.2, 11.86], [2.94, 1.16, 12.11], [0.98, 3.76, 12.43], [0.98, 8.13, 13.07], [0.98, 0.7, 13.51], [0.98, 4.23, 14.15], [2.94, 8.29, 14.43], [0.98, 6.08, 14.51], [2.94, 4.27, 14.63], [0.98, 9.96, 14.9], [2.94, 0.39, 15.02], [0.98, 2.6, 15.11], [2.94, 9.92, 15.39], [2.94, 6.38, 16.02], [2.94, 2.44, 16.46], [2.94, 9.44, 17.11], [0.98, 6.85, 17.43], [2.94, 4.53, 17.61], [0.98, 1.93, 17.93], [0.98, 8.94, 18.57], [0.98, 4.99, 19.01], [0.98, 1.46, 19.64], [2.94, 8.77, 19.93], [0.98, 10.99, 20.01], [2.94, 1.42, 20.13], [0.98, 7.11, 20.4], [2.94, 5.3, 20.52], [0.98, 3.09, 20.61], [2.94, 7.14, 20.89], [2.94, 10.68, 21.52], [2.94, 3.25, 21.96], [2.94, 7.62, 22.61], [0.98, 10.23, 22.88], [2.94, 1.15, 23.19], [0.97, 3.87, 23.45], [0.98, 8.13, 23.99], [0.99, 0.61, 24.57], [0.97, 4.31, 25.19], [2.94, 8.23, 25.32], [0.97, 6.18, 25.43], [2.92, 4.29, 25.53], [0.98, 9.9, 25.84], [2.93, 0.37, 26.33], [0.97, 2.52, 26.01], [3.0, 9.76, 26.41], [2.93, 6.37, 26.93], [2.95, 2.62, 27.26], [3.03, 8.8, 27.86], [0.89, 4.68, 27.56], [1.85, 6.3, 48.94], [3.18, 4.54, 48.38], [3.88, 5.58, 48.37], [1.32, 3.8, 47.65], [3.4, 5.16, 46.11], [3.48, 7.17, 45.38], [1.55, 4.42, 45.35], [1.63, 6.42, 44.64], [1.09, 3.99, 43.11], [1.09, 6.04, 42.38], [1.92, 6.97, 42.38], [3.23, 5.22, 41.65], [1.41, 6.6, 40.11], [2.72, 4.86, 39.39], [3.55, 5.79, 39.38], [0.94, 4.04, 38.65], [3.04, 5.42, 37.11], [3.04, 7.47, 36.39], [1.25, 4.61, 36.38], [1.26, 6.65, 35.66], [0.72, 4.18, 34.11], [0.78, 6.18, 33.35], [1.48, 7.21, 33.41], [2.84, 5.4, 32.7], [0.92, 6.81, 31.07], [2.75, 5.18, 30.53], [2.92, 6.19, 29.81], [0.84, 4.62, 29.38], [0.54, 10.09, 48.94], [1.88, 8.34, 48.38], [2.57, 9.37, 48.37], [0.02, 7.59, 47.65], [2.1, 8.95, 46.11], [2.18, 10.96, 45.38], [0.24, 8.21, 45.35], [0.33, 10.22, 44.64], [3.71, 7.78, 43.11], [3.71, 9.83, 42.38], [0.61, 10.76, 42.38], [1.93, 9.02, 41.65], [0.11, 10.4, 40.11], [1.41, 8.65, 39.39], [2.24, 9.58, 39.38], [3.55, 7.83, 38.65], [1.73, 9.21, 37.11], [1.73, 11.27, 36.39], [3.87, 8.4, 36.38], [3.87, 10.45, 35.66], [3.31, 7.99, 34.13], [3.4, 10.02, 33.5], [0.1, 11.09, 33.35], [1.54, 9.25, 32.74], [3.62, 10.65, 31.17], [1.06, 8.86, 30.61], [1.71, 9.92, 30.58], [3.07, 8.38, 29.61], [3.16, 2.5, 48.94], [0.57, 0.75, 48.38], [1.26, 1.78, 48.37], [2.63, 0.01, 47.65], [0.79, 1.37, 46.11], [0.87, 3.38, 45.38], [2.86, 0.62, 45.35], [2.94, 2.63, 44.64], [2.4, 0.2, 43.11], [2.4, 2.25, 42.38], [3.23, 3.18, 42.38], [0.62, 1.43, 41.65], [2.72, 2.81, 40.11], [0.11, 1.07, 39.39], [0.93, 2.0, 39.38], [2.24, 0.25, 38.65], [0.43, 1.63, 37.11], [0.43, 3.68, 36.39], [2.56, 0.82, 36.38], [2.56, 2.86, 35.66], [1.99, 0.44, 34.1], [2.07, 2.41, 33.23], [2.83, 3.38, 33.41], [0.26, 1.66, 32.55], [2.44, 3.15, 31.02], [3.77, 1.39, 30.05], [0.66, 2.35, 29.98], [1.88, 0.4, 29.73]], "largest_force_eV_per_A": 0.046}, "notes_on_the_results": {"warnings": ["La₂TiO₅'s bare levels, and so the dipole, are those of its partly filled plane, and may be far from a real surface's. So may the line-up, where the crystals hardly bond.", "The joined cell has rearranged, moving an atom of O in La₂TiO₅ by 2.1 Å, and another search could end elsewhere.", "Alone, the slab of La₂TiO₅ has rearranged, moving an atom of O by 1.7 Å, much as in the joined cell. Its bare levels are that slab's, and the work is measured against it."]}, "run_times": ["structure search with the learned potential PET-MAD and D3 (148 atoms): 647 s on 16 vCPUs (AMD EPYC).", "r²SCAN+rVV10 potentials and edges of a bulk crystal in our DFT code, 2 runs (4 to 32 atoms): 5 to 9 s each on 16 vCPUs (AMD EPYC).", "HSE06 band edges of a bulk crystal in our DFT code (32 atoms): 17 s on 60 vCPUs (AMD EPYC).", "HSE06 band edges of a bulk crystal in our DFT code (4 atoms): 4 s on 16 vCPUs (AMD EPYC).", "r²SCAN+rVV10 relaxation of a slab in our DFT code, 3 runs (64 to 148 atoms): 49 to 331 s each on 16 vCPUs (AMD EPYC, Intel Xeon).", "r²SCAN+rVV10 single point of a slab in our DFT code, 3 runs (64 to 148 atoms): 18 to 79 s each on 16 vCPUs (AMD EPYC)."]}